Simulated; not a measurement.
{"formula": "Zr3CoGa5", "space_group": "P-62m", "property": "Bader charges", "method": {"name": "r²SCAN, with Bader's analysis of the density", "program": "our DFT code", "known_error": "In our tests on over 100 crystals, our DFT code's and VASP's mean charges of an element differed by 0.01 e in the median, and by about 0.3 e at most, in perchlorates, where our DFT code's match a calculation with all the electrons."}, "notes": ["Sites are numbered by element in the order of the structure's list, and are given only where an element's atoms differ by 0.05 e or more.", "A Bader charge is not an oxidation state: in a salt it's usually smaller, and in an alloy it also counts how the atoms share the space.", "Our own script averages the atoms' charges, and gives any maximum of the density on a bond between two like atoms of a non-metal or metalloid to those atoms.", "Electrons between the atoms, as in an electride, count as an atom's unless the density has a maximum there."], "structure": {"cell": {"a": 6.604, "c": 3.961}, "sites": [["Zr", "3f", 0.3964, 0, 0], ["Co", "1a", 0, 0, 0], ["Ga", "2d", "1/3", "2/3", 0.5], ["Ga", "3g", 0.76, 0, 0.5]], "relaxed_in": "r²SCAN", "starting_structure": "a guess, made by putting other elements into another crystal's structure, and relaxing or resizing it with learned potentials"}, "values": {"mean_charges_e": {"Zr": 1.42, "Co": -0.92, "Ga": -0.67}, "charges_of_unlike_sites_e": {"Ga1": -1.21, "Ga2": -0.31}, "mean_basin_volumes_Å3": {"Zr": 15.1, "Co": 15.1, "Ga": 17.9}}, "ground_state": {"method": "r²SCAN", "program": "our DFT code", "energy_above_hull_meV_per_atom": 0, "magnetic_order": "none"}, "run_times": {"this_property": ["Our DFT code, r²SCAN single point with Bader charges (9 atoms, 832 k-points): 47 s on 4 vCPUs (AMD EPYC)."]}}